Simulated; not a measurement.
{"property": "nucleation of a metal on a surface: a small cluster, flat against heaped", "metal": "Sb", "atoms": 4, "substrate": "TiN(111), with a full layer of NH in the places of the next N", "series": ["Sb clusters on TiN(111), with a full layer of NH in the places of the next N, by the number of atoms", "Clusters of 4 atoms on TiN(111), with a full layer of NH in the places of the next N, by the metal", "Clusters of 4 Sb atoms, by the substrate"], "slab": "The slab was cut from the bulk crystal, with 7 atomic layers, of which 4 are Ti. The lowest 3 are held at the bulk's places. A held layer of O covers its back. Its cell has 120 atoms. The full, ordered layer is an idealised ending.", "method": "Plane-wave PAW DFT, with a dipole correction, a 3×3 k-mesh and 0.15 eV of Gaussian smearing, from which the energies are extrapolated to none. r²SCAN+rVV10 (cutoff 570 eV) chose the structures. RPBE (510 eV) and PBEsol (510 eV) relaxed those again wherever they give a value, with no wider search. All are on r²SCAN+rVV10's lattice. In the DFT code each final energy had a search for lower electronic states with collinear spins, which doesn't try every magnetic order. There is no spin–orbit, zero-point or thermal term, and no vibrations were calculated. The free atom is in each method's lowest state, which needn't be the real atom's.", "search": "The learned potentials PET-MAD-S v1.6.0 and PET-OMat-S v1.0.0 (with D3) and a third one relaxed 522 random, grown and altered starts, some of them as deep as the lone adatom, and any that split or came within 4.3 Å of its periodic image was dropped. r²SCAN+rVV10 at 450 eV on a 2×2 k-mesh shifted off Γ began to relax 23 of their low structures, and went on with 8, of which 4 had the full settings. A potential also chose some of the relaxations' steps, but every structure here ends on DFT's own forces (at most 0.06 eV/Å, or 0.08 in the other relaxed methods). RPBE's values for the lone adatom are from another structure, which another search had chosen, and which is 0.05 eV lower in that method. The lone adatom was relaxed from a structure that another search had found.", "definitions": "A cluster is heaped if an atom sits on top of others, or stands over 1.2 Å above one and clearly further from the slab, so an upright one counts. Any other is called flat, and can be tilted, puckered or even three-dimensional. Either may be a saddle. One under which a bond of the slab has parted counts apart, as reacted. Reactions, alloying and defects weren't searched for. But for their difference, the energies are of the lower of flat and heaped, and a positive binding is a gain.", "known_errors": "This method missed our own marks against measurements. In r²SCAN+rVV10, dimers' binding on metals had a median error of 47% (0.09 eV; always guessing the measured median gives 34%), too strong in 6 of 14, with the right sign in 10 of 11 changes over 0.1 eV. Lone atoms' binding, nearly all on metals, had a median error of 26% (0.53 eV; always guessing the measured median gives 15%), too strong in 21 of 26, with the right sign in 48 of 62 changes over 0.1 eV. Whether the flat cluster of six is the lower gave the observed wetting in 50 of 59 pairs, and wrongly said 'wets' in 9 and 'does not wet' in 0, while guessing that metals alone are wetted gets 50. No nitride, silica or passivated face was among these. A search of twice the effort from another seed, on 25 random pairs of this sort, ended over 0.1 eV lower for 8 of 129 structures and as much higher for 1 (by at most 1.2 eV, or 11% of that one's binding against free atoms). It found 6 forms that the first hadn't, and missed 3. With a denser mesh (and a metal one layer thicker) or a wider sheet, the binding per atom of 12 clusters of four against free atoms moved by at most 0.09 eV (2%). Heaped less flat moved by at most 0.11 eV (10% of its mean size), but for one case whose new search missed the lowest heap, by 2.0 eV.", "doubts": ["Some of these results are doubtful; see the notes after them."], "energies_eV": {"heaped less flat, for the whole cluster (positive if flat is lower)": {"r²SCAN+rVV10": -1.14, "RPBE": -1.45, "PBEsol": -1.33}, "binding per atom, against lone adatoms": {"r²SCAN+rVV10": 1.88, "RPBE": 1.99, "PBEsol": 1.53}, "binding of the last atom, against a lone adatom": {"r²SCAN+rVV10": 2.89, "PBEsol": 2.64}, "binding per atom, against free atoms": {"r²SCAN+rVV10": 2.43, "RPBE": 2.14, "PBEsol": 2.69}, "binding against two clusters, of 2 and 2 atoms": {"r²SCAN+rVV10": 2.82, "RPBE": 2.58, "PBEsol": 2.97}}, "agreement_on_the_sign": {"heaped less flat, for the whole cluster (positive if flat is lower)": "all 3 methods agree", "binding per atom, against lone adatoms": "all 3 methods agree"}, "structures_in_r²SCAN+rVV10": {"surface_cell_ang": [[10.35, 0.0], [-5.17, 8.96]], "flat": {"shape": "planar", "raised_atoms": 0, "distances_between_neighbours_ang": [2.77, 2.77, 2.78, 2.78], "each_atom's_nearest_in_the_slab_ang": ["H 2.90, H 3.11, H 3.19", "H 2.85, H 3.11, H 3.18", "H 2.91, H 3.07, H 3.13", "H 2.87, H 3.04, H 3.14"], "heights_over_the_clean_slab's_highest_atom_but_H_ang": [3.58, 3.5, 3.55, 3.48], "largest_move_of_a_slab_atom_but_H_ang": 0.03, "bader_charge_e": -0.45, "atoms'_Hirshfeld_moments_muB": [-0.2, 0.5, -0.2, 0.5], "moment_of_the_cell_muB": 0.6, "work_function_eV": 4.71, "binding_within_the_cluster_lifted_off_and_frozen_eV": 7.18, "binding_of_that_frozen_cluster_to_the_slab_eV": 1.39, "distance_to_its_periodic_image_ang": 6.6, "atoms_from_its_middle_ang": ["Sb -1.42 -1.41 0.05", "Sb -1.35 1.37 -0.02", "Sb 1.43 1.41 0.02", "Sb 1.35 -1.37 -0.05"], "nearest_slab_atoms_ang": ["H 0.01 1.46 -2.52", "H -0.10 -1.48 -2.52", "H 2.45 0.02 -2.52", "H -2.54 -0.06 -2.52", "H 2.49 2.90 -2.51", "H 2.51 -2.95 -2.51", "H -2.59 2.92 -2.51", "H -2.58 -2.92 -2.51"]}, "heaped": {"shape": "three-dimensional", "raised_atoms": 1, "distances_between_neighbours_ang": [2.82, 2.82, 2.82, 2.83, 2.83, 2.83], "each_atom's_nearest_in_the_slab_ang": ["H 5.11", "H 2.98, H 3.05, H 3.10", "H 2.97, H 3.03, H 3.08", "H 2.97, H 3.04, H 3.10"], "heights_over_the_clean_slab's_highest_atom_but_H_ang": [5.82, 3.5, 3.49, 3.5], "largest_move_of_a_slab_atom_but_H_ang": 0.01, "bader_charge_e": 0.04, "atoms'_Hirshfeld_moments_muB": [0.0, 0.0, 0.0, 0.0], "moment_of_the_cell_muB": 0.0, "work_function_eV": 2.82, "binding_within_the_cluster_lifted_off_and_frozen_eV": 9.05, "binding_of_that_frozen_cluster_to_the_slab_eV": 0.66, "distance_to_its_periodic_image_ang": 7.9, "atoms_from_its_middle_ang": ["Sb 0.01 0.00 1.74", "Sb -1.63 -0.07 -0.57", "Sb 0.88 -1.37 -0.59", "Sb 0.75 1.45 -0.58"], "nearest_slab_atoms_ang": ["H 1.74 0.02 -3.07", "H -0.88 1.51 -3.07", "H -0.86 -1.50 -3.07", "H 1.73 -3.00 -3.06", "H -3.47 0.01 -3.06", "H 1.74 3.01 -3.06"]}}, "lone_adatom": {"binding_against_the_free_atom_eV": {"r²SCAN+rVV10": 0.55, "RPBE": 0.14, "PBEsol": 1.16}, "in_r²SCAN+rVV10": {"each_atom's_nearest_in_the_slab_ang": ["N 2.13, N 2.13"], "heights_over_the_clean_slab's_highest_atom_but_H_ang": [1.81], "largest_move_of_a_slab_atom_but_H_ang": 0.25, "bader_charge_e": 0.67, "atoms'_Hirshfeld_moments_muB": [0.0], "moment_of_the_cell_muB": 0.0, "work_function_eV": 3.12}}, "free_atom's_unpaired_electrons": {"r²SCAN+rVV10": 3.0, "RPBE": 3.0, "PBEsol": 3.0}, "clean_slab_in_r²SCAN+rVV10": {"work_function_eV": 2.51}, "other_runs": "Those of the lone adatom, the clean slab and the other references are in this pair's record of two atoms, and each smaller cluster's in its own.", "notes_on_the_results": {"doubts": ["The lone adatom is only metastable. A separate search found one that stretches or opens a bond of the surface, and is more strongly bound by 0.83 eV in r²SCAN+rVV10 (60% of its binding) and 0.62 eV in RPBE (81% of its binding).", "No energy in RPBE is given that would use r²SCAN+rVV10's heaped cluster of 3. "]}, "run_times": ["relaxations with a learned potential, and not DFT, 5 runs (124 atoms): 1 to 16 s each on one shared H100.", "search for a cluster's structures on the learned potential PET-MAD-S v1.6.0 (124 atoms): 758 s on 8 vCPUs (AMD EPYC).", "search for a cluster's structures on the learned potential PET-OMat-S v1.0.0 (124 atoms): 593 s on 8 vCPUs (AMD EPYC).", "r²SCAN+rVV10 points of a first look at a cluster, in the DFT code, 4 runs (124 atoms): 91 to 146 s each on 8 vCPUs (AMD EPYC, AMD EPYC 9755).", "r²SCAN+rVV10 points of a first look at a cluster (first steps chosen on PET-MAD-S v1.6.0, corrected to them), in the DFT code, 4 runs (124 atoms): 129 to 226 s each on 8 vCPUs (AMD EPYC, AMD EPYC 9755, Intel Xeon).", "r²SCAN+rVV10 points of a first look at a cluster (first steps chosen on PET-OMat-S v1.0.0, corrected to them), in the DFT code, 7 runs (124 atoms): 121 to 194 s each on 8 vCPUs (AMD EPYC, AMD EPYC 9755, Intel Xeon).", "r²SCAN+rVV10 points that relax a cluster, with the search for lower states (first steps chosen on PET-MAD-S v1.6.0, corrected to them), in the DFT code, 2 runs (124 atoms): 604 to 2,079 s each on 32 vCPUs (AMD EPYC, Intel Xeon).", "r²SCAN+rVV10 points that relax a cluster, with the search for lower states (first steps chosen on PET-OMat-S v1.0.0, corrected to them), in the DFT code, 2 runs (124 atoms): 1,201 to 3,812 s each on 32 vCPUs (AMD EPYC 9755).", "search for a cluster's structures at the lone adatom's depth, on the learned potential PET-MAD-S v1.6.0 (124 atoms): 268 s on 16 vCPUs (AMD EPYC).", "search for a cluster's structures at the lone adatom's depth, on the learned potential PET-OMat-S v1.0.0 (124 atoms): 175 s on 16 vCPUs (AMD EPYC).", "r²SCAN+rVV10 points of a first look at a cluster (first steps chosen on PET-MAD-S v1.6.0, corrected to them), in the DFT code, 4 runs (124 atoms): 22 to 33 s each on one H100.", "r²SCAN+rVV10 points of a first look at a cluster (first steps chosen on PET-OMat-S v1.0.0, corrected to them), in the DFT code, 4 runs (124 atoms): 18 to 30 s each on one H100.", "RPBE points that relax a cluster, with the search for lower states (first steps chosen on PET-OMat-S v1.0.0, corrected to them), in the DFT code, 2 runs (124 atoms): 536 to 672 s each on 32 vCPUs (AMD EPYC 9755, Intel Xeon).", "PBEsol points that relax a cluster, with the search for lower states (first steps chosen on PET-OMat-S v1.0.0, corrected to them), in the DFT code, 2 runs (124 atoms): 406 to 1,040 s each on 32 vCPUs (AMD EPYC, AMD EPYC 9755).", "r²SCAN+rVV10 single points of a cluster lifted off its slab, with the search for lower states, in the DFT code, 2 runs (4 atoms): 47 to 261 s each on 8 vCPUs (AMD EPYC, Intel Xeon)."]}